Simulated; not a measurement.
{"material": "Pnma ThSe₂(001) on Cmc2₁ Cs₂S₃(110)", "family": "junctions of semiconductors and insulators", "design": {"substrate": "Cs2S3", "film": "ThSe2", "fit": 1}, "method": "One abrupt interface between two stoichiometric slabs in vacuum, at 0 K, with the film strained to the substrate. Indices are on the axes of each space group's standard setting. Each crystal was relaxed beforehand in r²SCAN+rVV10 in VASP. The learned potential PET-MAD ranked its faces and endings, and with D3 chose the arrangement, and but for magnetic metals and some other magnets set the film's thinning and inner displacements and each slab's far face, which DFT holds as they are. r²SCAN+rVV10 in our DFT code (PAW, 480 eV, dipole correction) relaxed up to 6 Å on each side of the interface, and the same atoms of each slab alone, for up to three pairs of endings. The values are those of the pair with the highest work of separation less the cost of its two cuts, which is the potential's less what the bare slabs gain in DFT. Band edges are those of the unstrained bulk crystals in HSE06, plus any spin–orbit shift from r²SCAN in VASP, lined up by the atoms' potentials in each slab's middle, and followed to the interface along any field there.", "check_against_measurements": {"summary": "The valence offsets were compared with published measurements on 103 pairs, whatever face was measured, and the conduction offsets on 40, many of them derived from measured gaps. They were 0.91 and 0.93 eV off (root mean square). Half of the valence offsets were within 0.38 eV, but 19 missed by over 1 eV, and the worst by 3.9 eV. Sorted afterwards, those with a face that is said to be made neutral by a partly filled plane, or with a warning of a field, did no better than predicting no change, and those with a gap of over 6 eV were about 1.2 eV off. The work and the dipole are unchecked. About a fifth of the library was added after this comparison: most of its magnets, ordered alloys and semimetals, every crystal of over 24 atoms, and those with Pr, Nd or a noble gas.", "properties": {"valence offset": {"bar": "missed, with a mean error in a change of 0.92 eV, against a bar of 0.35 and 1.76 for predicting no change", "least_change_taken_as_resolved": "0.95 eV"}, "conduction offset": {"bar": "missed, with a mean error in a change of 0.70 eV, against a bar of 0.35 and 1.42 for predicting no change", "least_change_taken_as_resolved": "0.95 eV"}}}, "warnings": ["Nothing tests how far the two crystals would react in time, or whether this interface could be grown. Other faces, endings or oxygen contents can give very different values."], "substrate": {"formula": "Cs2S3", "space_group": "Cmc2_1", "lattice_lengths_A": [7.67, 10.953, 7.985], "face": "(110)", "cells_in_the_ending": 1, "outer_planes_before_relaxing": "CsS, S at 1.4 Å, Cs at 2.1 Å, S at 2.4 Å", "on_the_relaxed_bare_face": "each element's outermost atom lies at a depth of 0.0 Å for Cs and 0.0 Å for S", "hse06_gap_eV": 2.42, "r2scan_rvv10_gap_without_spin_orbit_coupling_eV": 1.62, "spin_orbit_coupling_included": true, "bare_ionisation_energy_eV": 3.89, "bare_electron_affinity_eV": 1.48}, "film": {"formula": "ThSe2", "space_group": "Pnma", "lattice_lengths_A": [7.611, 4.432, 9.085], "face": "(001)", "cells_in_the_ending": 1, "outer_planes_before_relaxing": "Se, Th at 0.4 Å, Se at 0.9 Å, Se at 2.1 Å", "on_the_relaxed_bare_face": "each element's outermost atom lies at a depth of 0.0 Å for Se and 1.2 Å for Th", "note": "The lattice lengths are the unstrained crystal's, and the bare levels the strained film's.", "hse06_gap_eV": 1.05, "r2scan_rvv10_gap_without_spin_orbit_coupling_eV": 0.93, "spin_orbit_coupling_included": true, "bare_ionisation_energy_eV": 5.63, "bare_electron_affinity_eV": 4.58}, "fit": "3 cells of ThSe₂(001) on 2 of Cs₂S₃(110), with [100] along [001], in 106.8 Å² and 150 atoms; the film is strained by +4.9% and +0.6% in the plane and −2.1% along its normal", "values": {"valence_offset_eV": 0.15, "conduction_offset_eV": -1.21, "work_of_separation_J_per_m2": 0.68, "shortest_distance_across_A": 2.9, "interface_dipole_eV": 1.89, "alignment": "straddling (type I), with the lower conduction edge in ThSe₂ and the higher valence edge in ThSe₂"}, "standard_errors": {}, "definitions": {"valence_offset_eV": "The film's valence edge less the substrate's.", "conduction_offset_eV": "The film's conduction edge less the substrate's.", "work_of_separation_J_per_m2": "The energy to part the interface into two relaxed slabs, with the film still strained.", "shortest_distance_across_A": "The shortest distance between an atom of the substrate and one of the film.", "interface_dipole_eV": "How far joining raises the film's levels against the substrate's, from where a common vacuum level puts them."}, "search": ["the learned potential PET-MAD, with D3's dispersion, relaxed 32 placings, and has a work of separation of 0.78 J/m² for this one", "Cs₂S₃ ends, before relaxing and in one cell of its face, in CsS, S at 1.4 Å, Cs at 2.1 Å, S at 2.4 Å", "ThSe₂ ends, before relaxing and in one cell of its face, in Se, Th at 0.4 Å, Se at 0.9 Å, Se at 2.1 Å"], "other_endings": [], "bonding": "shortest distance across 2.90 Å (Th–S, the film's atom first); contacts within 1.17 times their covalent radii and 0.7 Å of both atoms' shortest: Th–S 3.7 per nm² at 2.90–3.33 Å, Se–Cs 8.4 per nm² at 3.31–4.19 Å", "structure": {"cell_A": [[0.0, 7.985, 0.0], [-13.371, 0.0, 0.0], [0.0, 0.0, 56.0]], "symbols": "Cs S S Cs S S Cs S S Cs Cs S S Cs S S Cs S S Cs Cs S S Cs S S Cs S S Cs Cs S S Cs S S Cs S S Cs Cs S S Cs S S Cs S S Cs Cs S S Cs S S Cs S S Cs Se Th Se Se Th Se Se Th Se Se Th Se Se Th Se Se Th Se Se Th Se Se Th Se Se Th Se Se Th Se Se Th Se Se Th Se Se Th Se Se Th Se Se Th Se Se Th Se Se Th Se Se Th Se Se Th Se Se Th Se Se Th Se Se Th Se Se Th Se Se Th Se Se Th Se Se Th Se Se Th Se Se Th Se Se Th Se Se Th Se", "substrate_atoms": 60, "positions_from_the_learned_potential_A": [[-6.36, 7.78, 7.38], [-3.03, 6.79, 7.42], [-4.19, 5.6, 8.67], [-3.22, 1.89, 9.23], [-6.56, 2.61, 9.62], [-4.72, 6.73, 10.34], [-1.37, 5.74, 10.5], [-0.49, 1.47, 11.26], [-1.84, 2.65, 12.35], [-5.18, 3.95, 12.65], [-3.97, 7.94, 13.5], [-0.62, 6.64, 13.8], [-1.95, 5.49, 14.91], [-1.0, 1.72, 15.58], [-4.31, 2.65, 15.89], [-2.54, 6.64, 16.54], [-5.86, 5.72, 16.85], [-4.91, 1.49, 17.52], [-6.24, 2.65, 18.64], [-2.89, 3.95, 18.93], [-1.68, 7.94, 19.78], [-5.03, 6.62, 20.1], [-6.42, 5.41, 21.09], [-5.62, 1.69, 21.9], [-2.34, 2.77, 22.0], [-0.36, 6.6, 22.67], [-3.85, 6.32, 23.29], [-2.29, 1.38, 23.51], [-3.86, 1.86, 24.85], [-1.27, 4.22, 24.91], [-13.04, 7.78, 7.38], [-9.72, 6.79, 7.42], [-10.87, 5.6, 8.67], [-9.91, 1.89, 9.23], [-13.25, 2.61, 9.62], [-11.41, 6.73, 10.34], [-8.05, 5.74, 10.5], [-7.18, 1.47, 11.26], [-8.52, 2.65, 12.35], [-11.86, 3.95, 12.65], [-10.65, 7.94, 13.5], [-7.31, 6.64, 13.8], [-8.64, 5.49, 14.91], [-7.68, 1.72, 15.58], [-11.0, 2.65, 15.89], [-9.23, 6.64, 16.54], [-12.55, 5.72, 16.85], [-11.59, 1.49, 17.52], [-12.92, 2.65, 18.64], [-9.58, 3.95, 18.93], [-8.37, 7.94, 19.78], [-11.58, 6.7, 20.14], [-12.97, 5.47, 21.1], [-12.25, 1.75, 22.08], [-8.89, 2.51, 22.98], [-7.22, 6.55, 22.63], [-10.5, 5.7, 23.76], [-9.67, 1.32, 24.48], [-11.07, 2.5, 25.57], [-6.43, 4.14, 24.9], [-4.03, 5.9, 48.62], [-1.8, 4.99, 47.15], [-1.81, 1.94, 46.95], [-4.03, 4.23, 45.4], [-4.05, 1.36, 45.04], [-1.81, 7.02, 44.85], [-1.8, 2.93, 43.09], [-4.03, 5.21, 42.74], [-4.03, 0.28, 42.26], [-1.8, 6.1, 41.05], [-1.8, 1.17, 40.57], [-4.03, 3.44, 40.22], [-4.03, 7.43, 38.65], [-1.8, 5.17, 38.29], [-1.8, 2.11, 37.82], [-4.03, 4.28, 36.6], [-4.03, 1.22, 36.13], [-1.8, 6.94, 35.77], [-1.8, 2.94, 34.2], [-4.03, 5.21, 33.84], [-4.03, 0.28, 33.37], [-1.8, 6.1, 32.16], [-1.8, 1.17, 31.68], [-4.04, 3.49, 31.28], [-4.04, 7.35, 30.01], [-1.82, 5.01, 29.46], [-2.1, 2.15, 28.75], [-4.01, 5.15, 27.44], [-4.02, 0.28, 27.26], [-1.4, 7.46, 26.36], [-8.48, 5.9, 48.62], [-6.26, 4.99, 47.15], [-6.27, 1.94, 46.95], [-8.49, 4.23, 45.4], [-8.5, 1.36, 45.04], [-6.26, 7.02, 44.85], [-6.26, 2.93, 43.09], [-8.49, 5.21, 42.74], [-8.49, 0.28, 42.26], [-6.26, 6.1, 41.05], [-6.26, 1.17, 40.57], [-8.49, 3.44, 40.22], [-8.49, 7.43, 38.65], [-6.26, 5.17, 38.29], [-6.26, 2.11, 37.82], [-8.49, 4.28, 36.6], [-8.49, 1.22, 36.13], [-6.26, 6.94, 35.77], [-6.26, 2.94, 34.2], [-8.49, 5.21, 33.84], [-8.49, 0.28, 33.37], [-6.26, 6.1, 32.16], [-6.26, 1.17, 31.68], [-8.32, 3.45, 31.32], [-8.43, 7.53, 29.83], [-6.21, 5.01, 29.45], [-6.01, 2.14, 28.72], [-8.42, 4.43, 27.59], [-8.6, 1.29, 27.38], [-6.61, 7.55, 26.23], [-12.94, 5.9, 48.62], [-10.72, 4.99, 47.15], [-10.72, 1.94, 46.95], [-12.94, 4.23, 45.4], [-12.96, 1.36, 45.04], [-10.72, 7.02, 44.85], [-10.71, 2.93, 43.09], [-12.94, 5.21, 42.74], [-12.94, 0.28, 42.26], [-10.71, 6.1, 41.05], [-10.71, 1.17, 40.57], [-12.94, 3.44, 40.22], [-12.94, 7.43, 38.65], [-10.72, 5.17, 38.29], [-10.71, 2.11, 37.82], [-12.94, 4.28, 36.6], [-12.94, 1.22, 36.13], [-10.71, 6.94, 35.77], [-10.71, 2.94, 34.2], [-12.94, 5.21, 33.84], [-12.94, 0.28, 33.37], [-10.71, 6.1, 32.16], [-10.71, 1.17, 31.68], [-13.11, 3.41, 31.33], [-12.97, 7.53, 29.93], [-10.63, 5.36, 29.27], [-10.66, 2.35, 29.12], [-12.92, 4.4, 27.71], [-12.89, 1.27, 27.59], [-10.76, 7.27, 26.98]], "relaxed_positions_A": [[-6.36, 7.78, 7.38], [-3.03, 6.79, 7.42], [-4.19, 5.6, 8.67], [-3.22, 1.89, 9.23], [-6.56, 2.61, 9.62], [-4.72, 6.73, 10.34], [-1.37, 5.74, 10.5], [-0.49, 1.47, 11.26], [-1.84, 2.65, 12.35], [-5.18, 3.95, 12.65], [-3.97, 7.94, 13.5], [-0.62, 6.64, 13.8], [-1.95, 5.49, 14.91], [-1.0, 1.72, 15.58], [-4.31, 2.65, 15.89], [-2.54, 6.64, 16.54], [-5.86, 5.72, 16.85], [-4.91, 1.49, 17.52], [-6.24, 2.65, 18.64], [-2.89, 3.95, 18.93], [-1.68, 7.94, 19.78], [-4.99, 6.63, 20.09], [-6.39, 5.39, 21.05], [-5.64, 1.64, 21.94], [-2.38, 2.75, 21.98], [-0.37, 6.63, 22.65], [-3.83, 6.28, 23.3], [-2.33, 1.37, 23.51], [-3.84, 1.93, 24.89], [-1.2, 4.19, 24.86], [-13.04, 7.78, 7.38], [-9.72, 6.79, 7.42], [-10.87, 5.6, 8.67], [-9.91, 1.89, 9.23], [-13.25, 2.61, 9.62], [-11.41, 6.73, 10.34], [-8.05, 5.74, 10.5], [-7.18, 1.47, 11.26], [-8.52, 2.65, 12.35], [-11.86, 3.95, 12.65], [-10.65, 7.94, 13.5], [-7.31, 6.64, 13.8], [-8.64, 5.49, 14.91], [-7.68, 1.72, 15.58], [-11.0, 2.65, 15.89], [-9.23, 6.64, 16.54], [-12.55, 5.72, 16.85], [-11.59, 1.49, 17.52], [-12.92, 2.65, 18.64], [-9.58, 3.95, 18.93], [-8.37, 7.94, 19.78], [-11.53, 6.67, 20.17], [-12.98, 5.48, 21.1], [-12.26, 1.77, 22.07], [-8.94, 2.52, 22.99], [-7.21, 6.52, 22.59], [-10.5, 5.76, 23.73], [-9.7, 1.34, 24.5], [-11.07, 2.56, 25.59], [-6.47, 4.16, 24.87], [-4.02, 5.85, 48.62], [-1.79, 4.94, 47.15], [-1.8, 1.89, 46.95], [-4.02, 4.19, 45.4], [-4.04, 1.31, 45.04], [-1.79, 6.97, 44.84], [-1.79, 2.88, 43.08], [-4.02, 5.16, 42.73], [-4.02, 0.23, 42.26], [-1.79, 6.05, 41.05], [-1.79, 1.13, 40.57], [-4.02, 3.39, 40.22], [-4.02, 7.38, 38.65], [-1.79, 5.12, 38.29], [-1.79, 2.06, 37.81], [-4.02, 4.23, 36.6], [-4.02, 1.17, 36.13], [-1.79, 6.89, 35.77], [-1.79, 2.9, 34.2], [-4.02, 5.16, 33.84], [-4.02, 0.23, 33.37], [-1.79, 6.05, 32.16], [-1.79, 1.13, 31.68], [-4.02, 3.45, 31.3], [-4.01, 7.32, 30.01], [-1.82, 4.95, 29.48], [-2.09, 2.1, 28.77], [-4.02, 5.15, 27.45], [-4.0, 0.27, 27.26], [-1.4, 7.53, 26.28], [-8.47, 5.85, 48.62], [-6.25, 4.94, 47.15], [-6.25, 1.89, 46.95], [-8.48, 4.19, 45.4], [-8.49, 1.31, 45.04], [-6.25, 6.97, 44.84], [-6.25, 2.88, 43.08], [-8.47, 5.16, 42.73], [-8.47, 0.23, 42.26], [-6.24, 6.05, 41.05], [-6.25, 1.13, 40.57], [-8.47, 3.39, 40.22], [-8.47, 7.38, 38.65], [-6.25, 5.12, 38.29], [-6.24, 2.06, 37.81], [-8.47, 4.23, 36.6], [-8.47, 1.17, 36.13], [-6.24, 6.89, 35.77], [-6.24, 2.9, 34.2], [-8.47, 5.16, 33.84], [-8.47, 0.23, 33.37], [-6.24, 6.05, 32.16], [-6.25, 1.13, 31.68], [-8.28, 3.4, 31.33], [-8.4, 7.52, 29.8], [-6.2, 4.92, 29.49], [-5.98, 2.08, 28.74], [-8.39, 4.42, 27.61], [-8.56, 1.32, 27.39], [-6.59, 7.68, 26.11], [-12.93, 5.85, 48.62], [-10.7, 4.94, 47.15], [-10.71, 1.89, 46.95], [-12.93, 4.19, 45.4], [-12.95, 1.31, 45.04], [-10.71, 6.97, 44.84], [-10.7, 2.88, 43.08], [-12.93, 5.16, 42.73], [-12.93, 0.23, 42.26], [-10.7, 6.05, 41.05], [-10.7, 1.13, 40.57], [-12.93, 3.39, 40.22], [-12.93, 7.38, 38.65], [-10.7, 5.12, 38.29], [-10.7, 2.06, 37.81], [-12.93, 4.23, 36.6], [-12.93, 1.17, 36.13], [-10.7, 6.89, 35.77], [-10.7, 2.9, 34.2], [-12.93, 5.16, 33.84], [-12.93, 0.23, 33.37], [-10.7, 6.05, 32.16], [-10.7, 1.13, 31.68], [-13.12, 3.36, 31.34], [-12.96, 7.5, 29.89], [-10.63, 5.38, 29.23], [-10.66, 2.36, 29.14], [-12.93, 4.38, 27.72], [-12.88, 1.27, 27.56], [-10.72, 7.3, 26.99]], "largest_force_eV_per_A": 0.023}, "notes_on_the_results": {"warnings": ["Alone, the slab of ThSe₂ has rearranged, moving an atom of Se by 1.2 Å, much as in the joined cell. Its bare levels are that slab's, and the work is measured against it."]}, "run_times": ["structure search with the learned potential PET-MAD and D3 (150 atoms): 355 s on 16 vCPUs (AMD EPYC).", "r²SCAN+rVV10 potentials and edges of a bulk crystal in our DFT code, 2 runs (10 to 12 atoms): 7 s each on 16 vCPUs (AMD EPYC).", "HSE06 band edges of a bulk crystal in our DFT code, 2 runs (10 to 12 atoms): 12 to 14 s each on 16 vCPUs (AMD EPYC).", "r²SCAN+rVV10 relaxation of a slab in our DFT code, 3 runs (60 to 150 atoms): 59 to 683 s each on 16 vCPUs (Intel Xeon).", "r²SCAN+rVV10 single point of a slab in our DFT code, 3 runs (60 to 150 atoms): 35 to 776 s each on 16 vCPUs (Intel Xeon)."]}